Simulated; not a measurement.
{"formula": "Cs2PdAt6", "space_group": "Fm-3m", "property": "Bader charges", "method": {"name": "r²SCAN+rVV10, with Bader's analysis of the density", "program": "our DFT code", "known_error": "In our tests on over 100 crystals, our DFT code's and VASP's mean charges of an element differed by 0.01 e in the median, and by about 0.3 e at most, in perchlorates, where our DFT code's match a calculation with all the electrons."}, "notes": ["A Bader charge is not an oxidation state: in a salt it's usually smaller, and in an alloy it also counts how the atoms share the space.", "Our own script averages the atoms' charges, and gives any maximum of the density on a bond between two like atoms of a non-metal or metalloid to those atoms.", "Electrons between the atoms, as in an electride, count as an atom's unless the density has a maximum there.", "The values leave out spin–orbit coupling.", "The remaining notes are on the crystal's structure and ground state.", "Nearly all the compounds of At from which the hull is built are copies of like elements' compounds, so a missing competing phase is likelier than usual.", "Spin–orbit coupling, left out unless a result names it, is strong in At. In our r²SCAN tests it raised four astatides' formation energies by 0.2 eV per At atom, lowered KAtF₄'s by as much, and narrowed the astatides' gaps by up to 0.9 eV."], "values": {"mean_charges_e": {"Cs": 0.79, "Pd": 0.11, "At": -0.28}, "mean_basin_volumes_Å3": {"Cs": 37.9, "Pd": 18.0, "At": 47.8}}, "structure": {"cell": {"a": 11.502}, "sites": [["Cs", "8c", 0.25, 0.25, 0.25], ["Pd", "4a", 0, 0, 0], ["At", "24e", 0.2442, 0, 0]], "relaxed_in": "r²SCAN+rVV10", "starting_structure": "a guess, made by putting other elements into another crystal's structure, with its cell estimated from like compounds, by learned potentials and a fit to DFT's volumes"}, "ground_state": {"method": "r²SCAN+rVV10", "program": "our DFT code", "energy_above_hull_meV_per_atom": 0, "magnetic_order": "none"}, "run_times": {"this_property": ["Our DFT code, r²SCAN+rVV10 single point with Bader charges (9 atoms, 6×6×6 k-mesh): 60 s on 4 vCPUs (Intel Xeon)."]}}